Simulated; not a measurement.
{"reaction": "MoF5 + AlH(CH3)2 → MoHF4 + Al(CH3)2F", "what": "Exchange of ligands in the gas: F on Mo changes places with H on the Al of AlH(CH3)2.", "about": "One reaction of two uncharged molecules in the gas. The first is a precursor for atomic layer or chemical vapour deposition, a fragment of one or the product of its earlier exchanges, and the other a co-reactant, etchant, by-product or radical that it may meet. Such reactions run where doses overlap, and are only analogues of those on a surface. The reaction was listed by rule, so the same pair may react faster in another way, and its molecules may never have been made. Each is taken as a monomer, though some, such as BH3 and many of Al's, dimerise. Formulas show which atoms are joined, and no multiple bonds.", "method": {"program": "PySCF 2.15.1, in Gaussian basis sets with density fitting. Elements beyond Kr have scalar-relativistic core potentials, and lighter ones no relativity.", "search": "The learned potential OrbMol-v2 searched each molecule's shapes, conformers and spins. It sought the path from random guesses with the bonds half made, and by drawing the free molecules together, and followed each saddle down on both sides. Isomers of one complex are taken to interconvert freely.", "structures": "The lowest few forms of each molecule and the lowest path's saddles were relaxed in ωB97X-D3(BJ), in def2-TZVP with def2-SVP on C and H. So were that path's intermediates, and the reactants' complex and the deepest one where the potential binds them by over 34 kJ/mol, in one whole spin. That functional also gave the harmonic vibrations (by finite differences), the dipoles, the Mayer bond orders and the Hirshfeld charges, whose free atoms are spherical, spin-restricted Hartree–Fock ones. A structure that is marked as repeated is ωB97X-V's instead, as are its vibrations.", "energies": "Single points on those structures in def2-TZVPD, with no counterpoise correction. ωB97M-V is the main method, and each molecule has the spin that is lowest in it. Open shells are unrestricted, and so is a singlet saddle, pair's complex or molecule with a partly filled d shell, where ωB97X-D3(BJ) finds that lower. Those states were tested for stability only in that functional, from which the others start. The d⁰ molecules of Cr, Ru and Os were tested too, unless a doubt says otherwise, but are taken as open shells only where all four functionals prefer that by 8 kJ/mol or more, since exact exchange favours it. Other singlet molecules are restricted and untested. r²SCAN has no exact exchange, and usually puts barriers too low. Spin–orbit coupling is left out, but for the levels of free O, OH and halogen atoms, which are from separate first-order PBE0 runs in our DFT code.", "CCSD(T)": "On restricted Hartree–Fock orbitals with a frozen core, in def2-TZVPP, plus MP2's change on going to def2-QZVPP. It isn't extrapolated to a complete basis. Transition metals' outer s and p shells, and the d shells of Ga to Br and In to I, are correlated in these valence bases with no counterpoise correction, which overbinds their saddles and complexes (by up to 26 kJ/mol, or 39%, in a few tests in MP2).", "thermal_terms": "Ideal gases at 1 bar, of rigid rotors with unscaled harmonic vibrations, each in one conformer. The entropy of modes under about 100 cm⁻¹ is damped by Grimme's formula. All the methods share these terms.", "rates": "Transition-state theory from the free reactants over each saddle, with Eckart's tunnelling. That is in series with their meeting, as hard spheres 5 Å across, and with the products' parting, by detailed balance with such a meeting (or for a single product, with its falling apart at kT/h). They're forward rates, in the limit of high pressure, with any complex in a steady state. An error of 10 kJ/mol changes one eightfold at 300 °C. The shared entropies' error can be tenfold too, and isn't in the spread."}, "known_errors": ["Against measurements on small molecules, ωB97M-V missed three of our five marks. Its reaction enthalpies are off by 7 kJ/mol on average (8%) in 27 cases with no transition metal, which passed, and by 20 (24%) in 14 with one, which missed. Its 16 rates of abstraction are off threefold on average, which passed. Its 12 other rates are off twentyfold, and their changes between like cases by 106%, which missed. The worst are its only two of transition metals: Ti(NMe2)4 with NH3 is ten million times too slow, for no known reason, and Fe(CO)4 with H2, which changes spin, 20,000 times too fast. Its 20 activation energies are off by 7 kJ/mol (42%), which missed. In that order CCSD(T), which lacks that Ti case, is off by 6%, 16%, elevenfold, eightfold and 21%. Four more cases have no calculated rate. Nearly all the rates are of silanes and germanes, and none is of Mo, W, Ru, Rh or Ir, nor of an exchange between centres, a silylation, an addition to an oxo or a transfer of O.", "In 47 random cases with a rate, most of them small, a separate search from other random starts gave one over ten times higher in 1 (2%), by 300,000 times, and over ten times lower in 2.", "DFT refines only the potential's lowest saddle for a stage, unless that fails. "], "molecules": {"MoF5": {"spin": "doublet", "reacting_bonds": ["Mo–F 1.81 Å, order 0.96"], "charges_e": ["Mo +1.08"], "dipole_D": 0.73, "symmetry_number": 2}, "AlH(CH3)2": {"spin": "singlet", "reacting_bonds": ["Al–H 1.59 Å, order 0.94"], "charges_e": ["Al +0.55"], "dipole_D": 0.75, "symmetry_number": 2}, "MoHF4": {"spin": "doublet", "reacting_bonds": ["Mo–H 1.65 Å, order 0.97"], "charges_e": ["Mo +0.96"], "dipole_D": 0.42, "symmetry_number": 2}, "Al(CH3)2F": {"spin": "singlet", "reacting_bonds": ["Al–F 1.67 Å, order 1.06"], "charges_e": ["Al +0.65"], "dipole_D": 1.97, "symmetry_number": 2}}, "reaction_enthalpy_at_298_K_kJ_mol": {"ωB97M-V": -110.5, "PW6B95-D3(BJ)": -107.4, "PBE0-D3(BJ)": -103.0, "r²SCAN-D4": -95.2, "CCSD(T)": -115.8, "range": "20.6 kJ/mol, 19% of their mean size", "signs": "agree"}, "of_which_zero_point_kJ_mol": 4.6, "reaction_entropy_at_298_K_J_mol_K": 0.1, "ωB97M-V_reaction_free_energy_at_1_bar_kJ_mol": {"100 °C": -110.8, "200 °C": -111.2, "300 °C": -111.7, "400 °C": -112.1}, "paths": [{"whole_spin": "doublet", "tries": 64, "path": "The lowest found. A lower one may exist.", "stages": [{"repeated": "So it was repeated in ωB97X-V, which gave any structure and vibrations here.", "no_saddle_in_DFT": "On the potential the free reactants can fall together into the products' complex with no barrier. ωB97X-V single points at 25 places on that approach, from +3 to -228 kJ/mol over those molecules in their lowest spins (with the zero of the first run), rise by 5 kJ/mol, so there may be a barrier of up to about that, but a search from their top found no saddle of this reaction."}], "lowest_complexes_found": [{"what": "the reactants' complex", "enthalpy_over_the_free_reactants_at_298_K_kJ_mol": {"ωB97M-V": -134.3, "PW6B95-D3(BJ)": -137.1, "PBE0-D3(BJ)": -127.9, "r²SCAN-D4": -131.1, "range": "9.2 kJ/mol, 7% of their mean size", "signs": "agree"}, "entropy_at_298_K_J_mol_K": -186.2, "parting": ["Mo–F 2.21 Å, order 0.28", "Al–H 1.57 Å, order 0.96"], "forming": ["Mo–H 4.30 Å, order 0.00", "Al–F 1.73 Å, order 0.73"], "other_bonds_between_the_two": ["Mo–C 2.15 Å, order 1.03"], "charge_on_the_first_reactants_atoms_e": -0.21, "spin_on_them": 1.0}]}], "rates": {"no_saddle": "The methods enter only by the reaction's free energy, so their agreement says nothing of the rate's error.", "°C": [100, 200, 300, 400], "log10_rate_constant_cm3_per_molecule_and_s": {"hard spheres": [-9.5, -9.4, -9.4, -9.4]}, "ωB97M-V_log10_chance_per_collision": [0.0, 0.0, 0.0, 0.0], "ωB97M-V_limited_at_300_°C_by": "the reactants' meeting, so this is only a ceiling, and the need to line up can make the real rate far lower"}, "doubts": ["Some of these results are doubtful; see the notes after them."], "notes_on_the_results": {"doubts": ["A stage of the doublet path has no saddle in DFT, and its rate takes that stage to be no bottleneck.", "At 100 °C and 1 bar a complex's free energy in ωB97M-V is 61 kJ/mol under both the free reactants' and the products'. So once collisions have cooled it the pair can be held there, and the products may come far more slowly than this rate, which counts only free reactants."]}, "run_times": ["search over shapes, conformers and spins, with the learned potential OrbMol-v2, 4 runs (6 to 10 atoms): 15 to 21 s each on 4 vCPUs (AMD EPYC, Intel Xeon).", "ωB97X-D3(BJ) relaxations and vibrations, and single points in four functionals, in PySCF, 2 runs (6 atoms): 750 to 1,001 s each on 16 vCPUs (AMD EPYC, Intel Xeon).", "ωB97X-D3(BJ) relaxations and vibrations, and single points in four functionals, in PySCF, 2 runs (10 atoms): 106 to 127 s each on 4 vCPUs (AMD EPYC).", "search for a reaction's path, with the learned potential OrbMol-v2 (16 atoms): 438 s on 16 vCPUs (AMD EPYC).", "ωB97X-D3(BJ) single points along a path, and a saddle search from its top, in PySCF (16 atoms): 4,547 s on 16 vCPUs (AMD EPYC).", "ωB97X-V single points along a path, and a saddle search from its top, in PySCF (16 atoms): 10,415 s on 32 vCPUs (AMD EPYC).", "ωB97X-D3(BJ) relaxation of a complex, its vibrations, and single points in four functionals, in PySCF, 2 runs (16 atoms): 1,456 to 2,225 s each on 16 vCPUs (AMD EPYC).", "ωB97X-V relaxation of a complex, its vibrations, and single points in four functionals, in PySCF (16 atoms): 1,777 s on 32 vCPUs (AMD EPYC).", "CCSD(T) in a triple-zeta basis, and MP2 in that and a quadruple-zeta one, in PySCF, 2 runs (6 atoms): 1,092 to 2,412 s each on 16 vCPUs (AMD EPYC).", "CCSD(T) in a triple-zeta basis, and MP2 in that and a quadruple-zeta one, in PySCF (10 atoms): 158 s on 4 vCPUs (AMD EPYC).", "CCSD(T) in a triple-zeta basis, and MP2 in that and a quadruple-zeta one, in PySCF (10 atoms): 176 s on 8 vCPUs (AMD EPYC)."]}